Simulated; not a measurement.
{"formula": "Ta2Fe6B", "space_group": "I4/mmm", "property": "orbital make-up of the electronic states", "method": {"name": "r²SCAN, with Löwdin's projections of the states", "program": "our DFT code", "known_error": "In our tests on 61 crystals, our DFT code and VASP agreed within 0.05 eV on a centre and 1 point on a share nine times in ten, but another choice of orbitals often changes a share by 10 to 60% of itself, and typically moves a centre by 0.1 eV, or by 0.3 for an early metal's d and 0.7 for a metal's p."}, "notes": ["Our DFT code projects the states on free atoms' orbitals, made orthogonal by Löwdin's method, and our own script averages over energy, so counts and shares are approximate.", "A shell's centre is the mean energy of the middle 80% of its filled states, over all its element's atoms, and its marks are the means around their 10% and 90% points. Its count includes its share of the bonds, so a formally empty shell has one too.", "Energies are from the Fermi level, and states are counted down to −12 eV, or −17 for Ta 5d and B 2p. A shell may have gaps between its marks, so its centre is a mean and needn't be a level. Weight in a distant band can pull a mark far out, and the centre too.", "Densities of states are of both spins, and are converged to about 5%, except beside narrow peaks and in dips. Those at the Fermi level are averaged over about 0.1 eV, so beside a steep edge they take in its tail.", "The rest of the states lies in shells that aren't named, such as most elements' outer s, or in no orbital, as between the atoms. Most metals' empty p shells aren't projected on, so their neighbours' counts and shares take in part of that weight.", "These states are calculated without spin–orbit coupling, which would split Ta 5d.", "The remaining notes are on the crystal's structure and ground state.", "r²SCAN can give a metal moments that are too large, or that the real one lacks, and can choose the wrong order."], "caution": "The crystal's structure or ground state is in some doubt; see the notes after the results.", "structure": {"cell": {"a": 5.202, "c": 7.91}, "sites": [["Ta", "4d", 0, 0.5, 0.25], ["Fe", "4e", 0, 0, 0.2544], ["Fe", "8h", 0.2653, 0.2653, 0], ["B", "2a", 0, 0, 0]], "relaxed_in": "r²SCAN", "starting_structure": "a guess, made by putting other elements into a known structure and scaling its cell"}, "values": {"filled_shells": {"Ta 5d": {"electrons_per_atom": 4.1, "centre_eV": -2.71, "lower_mark_eV": -5.0, "upper_mark_eV": -0.6}, "Fe 3d": {"electrons_per_atom": 6.8, "centre_eV": -2.32, "lower_mark_eV": -4.4, "upper_mark_eV": -0.6}, "B 2p": {"electrons_per_atom": 2.8, "centre_eV": -4.45, "lower_mark_eV": -6.4, "upper_mark_eV": -1.6}}, "states_at_the_fermi_level_per_eV_per_atom": 0.72, "mean_states_per_eV_per_atom_in_ranges_from_the_fermi_level": {"−1.5 to 0 eV": 1.18, "−0.3 to 0 eV": 0.8, "0 to 0.3 eV": 0.62, "0 to 1.5 eV": 0.67}, "shares_at_the_fermi_level_percent": {"Fe 3d": 73, "Ta 5d": 17, "B 2p": 2, "the rest": 9}, "states_at_the_fermi_level_per_eV_per_atom_of_its_element": {"Ta 5d": 0.54, "Fe 3d": 0.78, "B 2p": 0.12}}, "ground_state": {"method": "r²SCAN", "program": "our DFT code", "energy_above_hull_meV_per_atom": 304, "magnetic_order": "antiferromagnetic"}, "repeats": [{"of": "the analysis of the shells", "report": ["Our own script projected VASP's r²SCAN states of our DFT code's structure on free atoms' orbitals, made orthogonal by Löwdin's method, so counts and shares are approximate.", "Filled states per atom, of the shells that this analysis covers, with their centre, and in brackets their mean energies around the 10% and the 90% mark: Ta 5d, 4.0 electrons at −2.71 eV (−5.04 to −0.64); Fe 3d, 6.8 electrons at −2.33 eV (−4.39 to −0.61); B 2p, 2.8 electrons at −4.49 eV (−6.44 to −1.67).", "Energies are from the Fermi level, and states are counted down to −12 eV, or −17 for Ta 5d and B 2p. A shell may have gaps between its marks, and a little weight in a distant band can pull either one far out."]}, {"of": "the analysis of the Fermi level", "report": ["Our own script projected VASP's r²SCAN states of our DFT code's structure on free atoms' orbitals, made orthogonal by Löwdin's method, so counts and shares are approximate.", "States at the Fermi level, per eV and per atom of each element: Ta 5d 0.524, Fe 3d 0.766 and B 2p 0.116. So the states there are 17% Ta 5d, 73% Fe 3d, 2% B 2p and 9% in other orbitals.", "All the states, of both spins, per eV and atom: 0.701 at the Fermi level. Below it they average 0.796 over 0.3 eV and 1.186 over 1.5 eV, and above it 0.616 and 0.667.", "Within 1.5 eV of the Fermi level, and averaged over about 0.1 eV, that density is highest (1.56) at −1.35 eV. It is lowest (0.57) at +1.15 eV."]}], "notes_on_the_results": {"notes": ["Within 1.5 eV of the Fermi level the density of states, per eV and atom and averaged over about 0.1 eV, is highest (1.55) at −1.35 eV. Within 1.5 eV of the Fermi level it is lowest (0.57) at +1.15 eV.", "The remaining notes are on the crystal's structure and ground state.", "The crystal's relaxation began in space group Fm-3m with 9 atoms in the primitive cell, and didn't keep that symmetry.", "A non-collinear magnetic order, of which none was calculated, is likely to be lower."]}, "run_times": {"this_property": ["Our DFT code, r²SCAN single point with density of states (18 atoms, 245 k-points, 1,521-point k-mesh for the density of states, spin-polarised): 40 s on 16 vCPUs (AMD EPYC)."]}}